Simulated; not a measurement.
{"film": "amorphous Ga–Zn oxide (Ga:Zn = 1:1)", "defect": "an oxygen vacancy", "series": "Oxygen vacancies in amorphous Ga–Zn oxide (Ga:Zn = 1:1), from site to site", "method": "Plane-wave PAW DFT in our DFT code, at the one k-point (¼, ¼, ¼) and at the film's own fixed lattice. r²SCAN found the structures, with the middle of a smooth cutoff at 330 eV in the searches and then at 540 eV. HSE06, DD-PBE0 and HISS are single points at those structures, at 510 eV. DD-PBE0 has 1/ε∞ = 0.306 of exact exchange, by the film's calculated ε∞, and HISS is a double range-separated hybrid. An even number of electrons was relaxed without spin, and then tested for a lower magnetic state in r²SCAN, but in the hybrids only at saddles with a narrow gap. \"HSE06, relaxed\" is no single point, but has each structure converged again in HSE06. At each charge DFT relaxed starting structures about the site, and for a full shell that stayed there a learned potential proposed more. The lowest form at the site was taken, which needn't be the lowest in the cell. Where hops were searched, it then settled, step by step, into any lower minimum that it reaches with its electrons kept, either over less than 0.2 eV or, if that minimum is no hop away, by a way no higher than its lowest hop. Values are for the settled form unless they say otherwise. A vacancy lies at that O site of the perfect film which is left over when all O are matched to those by the least movement, so it can move while trapped electrons stay on some of the same metals. An ionised one often settles at another site, and its main level then includes that move. Annealing, which wasn't done, would let an ionised one find lower sites and the glass close up further about it, and so raise its levels. A hop moves an O or H by over 1.5 Å to another site, or changes what an H is bonded to. It keeps any trapped electrons at every minimum and saddle on its way, and in r²SCAN has a barrier back of at least 0.15 eV. Its barrier is r²SCAN's highest saddle over the start, with no zero-point energy or correction for images. Where it has several, those within 0.1 eV of that one were tested too, and some lower ones, as where its prefactor is large. Its rate adds the waiting time over any of them that lengthens the wait by a quarter or more in some method. An untested one may still be the slowest. A rate is along that one way, and counts no time in any minimum but the start. A hop's end may fall further. A single hop may be undone, so these aren't the activation energies of diffusion. Climbing-image nudged elastic bands (NEBs) ran towards the likeliest neighbouring minima. A saddle was sought at each hump, and any that converged was relaxed down both sides, until saddles, or NEBs with no hump, joined the two ends, or a few rounds had run. The lowest hops found are given, with each sort of end in turn. Rates are from harmonic transition-state theory with quantum modes and no thermal expansion, times Skodje and Truhlar's tunnelling factor for a parabolic barrier. A prefactor is one saddle's rate divided by exp(−barrier/kT), so it includes the zero-point energy, which the barrier leaves out. Every method's rate has r²SCAN's prefactor, in which any other mode within 15 cm⁻¹ of zero counts as 15. The modes are the whole cell's, at the lower cutoff. Structures and charges are r²SCAN's. In, Ga and Zn count as bonded to O within 2.65, 2.35 and 2.5 Å, and to H within 2.45, 2.2 and 2.25. A bond to O is broken or made if it passes that by 0.15 Å on both sides. Coordinates are in Å from the O, the vacant site, the H or the middle of two H.", "film's_making": "The film is modelled by 8 cubic, periodic and stoichiometric cells of 162 atoms, with no surface and no hydrogen of their own. A learned potential cooled each from a melt, at 10 K/ps from 1,900 to 700 K, at no pressure. r²SCAN relaxed the cells to zero pressure, though a cube keeps a shear stress of about 1 GPa, and aged them: it put a vacancy (neutral, and +2) or a proton at each O, or a hydride beside each metal atom, relaxed, undid that and relaxed again, and kept any form that was over 0.04 eV lower with no O–O or metal–metal bond. A wider search can still find lower ones. A sputtered or ALD film isn't made so, and its structure may differ.", "known_errors": "At 34 sites r²SCAN's search was repeated with twice the effort and another seed. Of their 50 lowest barriers, 37 stayed within 0.05 eV. The rest moved by a median of 24%, and three several-fold, mostly as the defect began in another form. At the full cutoff and with opposite finite differences, 12 hops' r²SCAN prefactors moved by 0.08 of a decade (root mean square; 20%), but the harmonic approximation itself wasn't tested. Converged again in cells eight times as large, in r²SCAN at the lower cutoff, 61 barriers moved by 0.10 eV (root mean square; 12% of their mean), and most where the defect rearranges the film widely. Nine more had saddles whose filled level lay over r²SCAN's conduction edge or within 0.3 eV of it, and at least four of those ionised. Even with their electrons kept at the defect, the nine fell by 25% on average (17% in HSE06 at those structures), and two by over 75%. At the same structures, 31 r²SCAN barriers differed in VASP by 0.05 eV (root mean square; 6%). Against the RPA at the same structures, 36 barriers of defects with H were on average 12% lower in r²SCAN, and 7 to 8% in HSE06 and DD-PBE0, while HISS's scattered by 12%. For 24 of bare vacancies, the root mean square difference was 5% in HSE06 and DD-PBE0, 10% in r²SCAN and 14% in HISS. ", "lab_check": "We found no measured barrier or rate that is known to be this defect's, so these values are unchecked. Models of films' anneals and transistors' drift that were built on like calculations have missed their tests against measurements.", "cell": {"atoms": "Ga36 Zn36 O90", "side_Å": 12.53, "film's_density_g/cm³": 5.17}, "site": "cell 2, site 98 (GaZn3), an O that was chosen at random, apart from its cell's others, but its defect then led to a lower form of the cell, in which it needn't be a typical one", "charges": [{"charge": "+2", "start": {"vacant_O_site_in_the_perfect_film": {"its_metals_(and_how_many_O_each_has)": "Ga at 1.87 Å (4 O), Zn at 2.02 Å (4 O), Zn at 2.06 Å (4 O), Zn at 2.11 Å (4 O)", "Bader_charge_e": -1.3, "electron's_potential_energy_over_the_mean_at_O_eV": -0.04}}, "search": "12 relaxations at neighbouring places, 38 NEBs and 40 saddles", "hops": [{"hop": "the vacancy moves", "saddles_on_the_way": 3, "at_the_highest": "a rearrangement on the way", "film's_change": {"furthest_move": "O by 3.02 Å", "move_over_0.5_Å": "10 O, 3 Ga and 3 Zn", "bonds_broken": "6 Ga–O and 1 Zn–O", "bonds_made": "5 Ga–O and 6 Zn–O"}, "saddle": {"its_unstable_mode_moves_most": "Ga", "moving_O's_metals": "Ga at 1.90 Å (4 O), Zn at 2.09 Å (4 O), Zn at 2.22 Å (5 O), Ga at 2.33 Å (4 O)", "atoms_within_3.5_Å_of_the_moving_O_xyz": "O 0.00 0.00 0.00; Ga 1.25 -1.44 -0.03; Zn -0.46 -0.13 -2.03; Zn 0.98 1.98 -0.27; Ga -1.65 0.62 1.53; O -0.38 1.96 -1.80; O 0.18 -2.82 -0.70; O 1.91 -1.38 1.71; O -2.83 0.84 0.25; O -0.82 -0.04 2.92; O 1.79 1.94 1.59; O 2.64 -1.17 -1.18; Zn -2.24 1.79 -1.42; Zn 0.27 -1.65 2.75; O -2.41 -0.16 -2.13; Zn -1.51 -3.09 0.13; Zn 2.95 0.38 1.75", "imaginary_wavenumber_cm⁻¹": 162}, "end": {"metals_about_the_emptied_site": "Ga2Zn"}, "end_over_the_start_eV": {"r²SCAN": -0.5, "HSE06": -0.58, "DD-PBE0": -0.57, "HISS": -0.51, "HSE06, relaxed": -0.59}, "barrier_eV": {"r²SCAN": 0.85, "HSE06": 0.89, "DD-PBE0": 0.92, "HISS": 0.96, "HSE06, relaxed": 0.89}, "barrier's_range_across_methods": {"eV": 0.12, "percent_of_their_mean": 13}, "zero-point_change_eV": -0.01, "rates": {"100 °C": {"prefactor_THz": 3.8, "log10_of_the_rate_per_second": {"r²SCAN": 1.2, "HSE06": 0.5, "DD-PBE0": 0.1, "HISS": -0.4, "HSE06, relaxed": 0.6}, "range_in_decades": 1.6}, "250 °C": {"prefactor_THz": 3.7, "log10_of_the_rate_per_second": {"r²SCAN": 4.4, "HSE06": 4.0, "DD-PBE0": 3.7, "HISS": 3.3, "HSE06, relaxed": 4.0}, "range_in_decades": 1.1}, "400 °C": {"prefactor_THz": 3.7, "log10_of_the_rate_per_second": {"r²SCAN": 6.2, "HSE06": 5.9, "DD-PBE0": 5.7, "HISS": 5.4, "HSE06, relaxed": 5.9}, "range_in_decades": 0.9}}}, {"hop": "the vacancy moves", "saddles_on_the_way": 4, "film's_change": {"furthest_move": "O by 2.48 Å", "move_over_0.5_Å": "4 O, 1 Ga and 3 Zn", "bonds_broken": "2 Ga–O and 3 Zn–O", "bonds_made": "2 Ga–O and 3 Zn–O"}, "saddle": {"its_unstable_mode_moves_most": "O", "moving_O's_metals": "Zn at 1.89 Å (3 O), Zn at 1.91 Å (4 O)", "atoms_within_3.5_Å_of_the_moving_O_xyz": "O 0.00 0.00 0.00; Zn -0.18 1.89 -0.06; Zn 1.52 -1.16 -0.04; Ga -0.28 -0.88 -2.21; O -1.82 0.04 -1.89; Zn -2.62 -0.66 -0.17; Zn 0.16 0.44 2.74; O 0.99 -2.01 -1.71; O 0.95 -2.48 1.39; O 1.42 2.63 0.61; Zn 2.52 1.27 1.35; O 3.13 0.03 -0.15; O -2.85 0.86 1.03; Ga -0.83 -2.43 1.90; O -1.74 2.71 -0.70; O -1.25 -0.90 2.96; O -2.31 -2.36 0.81", "imaginary_wavenumber_cm⁻¹": 185}, "end": {"metals_about_the_emptied_site": "Zn3"}, "end_over_the_start_eV": {"r²SCAN": -0.62, "HSE06": -0.72, "DD-PBE0": -0.74, "HISS": -0.8, "HSE06, relaxed": -0.72}, "barrier_eV": {"r²SCAN": 0.86, "HSE06": 0.85, "DD-PBE0": 0.84, "HISS": 0.86, "HSE06, relaxed": 0.85}, "barrier's_range_across_methods": {"eV": 0.02, "percent_of_their_mean": 2}, "zero-point_change_eV": -0.01, "other_saddles_that_slow_it": [{"over_r²SCAN's_highest_eV": {"r²SCAN": -0.02, "HSE06": 0.04, "DD-PBE0": 0.08, "HISS": 0.1}, "imaginary_wavenumber_cm⁻¹": 162, "zero-point_change_eV": -0.01, "prefactor_THz": {"100 °C": 3.8, "250 °C": 3.7, "400 °C": 3.7}}], "rates": {"100 °C": {"prefactor_THz": 63.0, "log10_of_the_rate_per_second": {"r²SCAN": 1.1, "HSE06": 0.5, "DD-PBE0": 0.1, "HISS": -0.4, "HSE06, relaxed": 0.5}, "range_in_decades": 1.6}, "250 °C": {"prefactor_THz": 66.0, "log10_of_the_rate_per_second": {"r²SCAN": 4.4, "HSE06": 4.0, "DD-PBE0": 3.7, "HISS": 3.3, "HSE06, relaxed": 4.0}, "range_in_decades": 1.1}, "400 °C": {"prefactor_THz": 68.0, "log10_of_the_rate_per_second": {"r²SCAN": 6.2, "HSE06": 5.9, "DD-PBE0": 5.7, "HISS": 5.3, "HSE06, relaxed": 5.9}, "range_in_decades": 0.9}}, "notes": ["Its rates count the other saddle given too, while the barrier and the prefactor beside them are those of r²SCAN's highest alone. A height over it is from single points at both saddles, as the search left them, with spin tested only at a narrow gap. Relaxed HSE06 takes HSE06's."]}, {"hop": "the vacancy moves", "saddles_on_the_way": 4, "film's_change": {"furthest_move": "O by 2.55 Å", "move_over_0.5_Å": "3 O, 3 Ga and 1 Zn", "bonds_broken": "2 Ga–O and 3 Zn–O", "bonds_made": "1 Ga–O and 3 Zn–O"}, "saddle": {"its_unstable_mode_moves_most": "O", "moving_O's_metals": "Ga at 1.80 Å (3 O), Ga at 1.92 Å (4 O), Zn at 2.13 Å (4 O)", "atoms_within_3.5_Å_of_the_moving_O_xyz": "O 0.00 0.00 0.00; Ga 0.57 -1.55 -0.71; Ga -1.50 1.15 -0.33; Zn 0.38 1.00 1.84; O -1.24 1.93 1.33; O -0.53 -1.77 -2.11; O 0.28 -0.79 2.69; O -0.95 2.36 -1.58; Zn -1.80 -1.36 2.03; O 1.52 -2.63 0.29; O -2.74 0.31 -1.49; Zn -2.54 -1.58 -1.01; Zn 1.81 -1.79 2.02", "imaginary_wavenumber_cm⁻¹": 58}, "end": {"metals_about_the_emptied_site": "Ga2Zn2"}, "end_over_the_start_eV": {"r²SCAN": 0.34, "HSE06": 0.33, "DD-PBE0": 0.38, "HISS": 0.39, "HSE06, relaxed": 0.33}, "barrier_eV": {"r²SCAN": 0.87, "HSE06": 0.89, "DD-PBE0": 0.93, "HISS": 0.99, "HSE06, relaxed": 0.89}, "barrier's_range_across_methods": {"eV": 0.12, "percent_of_their_mean": 13}, "zero-point_change_eV": -0.05, "other_saddles_that_slow_it": [{"over_r²SCAN's_highest_eV": {"r²SCAN": -0.03, "HSE06": 0.01, "DD-PBE0": -0.01, "HISS": -0.03}, "imaginary_wavenumber_cm⁻¹": 162, "zero-point_change_eV": -0.01, "prefactor_THz": {"100 °C": 3.8, "250 °C": 3.7, "400 °C": 3.7}}], "rates": {"100 °C": {"prefactor_THz": 47.0, "log10_of_the_rate_per_second": {"r²SCAN": 1.1, "HSE06": 0.5, "DD-PBE0": 0.1, "HISS": -0.5, "HSE06, relaxed": 0.5}, "range_in_decades": 1.6}, "250 °C": {"prefactor_THz": 42.0, "log10_of_the_rate_per_second": {"r²SCAN": 4.4, "HSE06": 3.9, "DD-PBE0": 3.7, "HISS": 3.2, "HSE06, relaxed": 3.9}, "range_in_decades": 1.1}, "400 °C": {"prefactor_THz": 41.0, "log10_of_the_rate_per_second": {"r²SCAN": 6.2, "HSE06": 5.9, "DD-PBE0": 5.6, "HISS": 5.3, "HSE06, relaxed": 5.8}, "range_in_decades": 0.9}}, "notes": ["Its rates count the other saddle given too, while the barrier and the prefactor beside them are those of r²SCAN's highest alone. A height over it is from single points at both saddles, as the search left them, with spin tested only at a narrow gap. Relaxed HSE06 takes HSE06's."]}]}, {"charge": "0", "start": {"vacant_O_site_in_the_perfect_film": {"its_metals_(and_how_many_O_each_has)": "Ga at 1.87 Å (4 O), Zn at 2.02 Å (4 O), Zn at 2.06 Å (4 O), Zn at 2.11 Å (4 O)", "Bader_charge_e": -1.3, "electron's_potential_energy_over_the_mean_at_O_eV": -0.04}, "trapped_electrons": {"of_the_highest_filled_level": "Ga with 3 O has 33% (and gains 0.97 e), Zn with 4 O has 11% (and gains 0.16 e)", "closest_of_those_metals": "Ga–Zn at 2.72 Å, against 3.28 in the perfect film"}}, "search": "13 relaxations at neighbouring places, 21 NEBs and 21 saddles", "ionising": "It can give electrons to the conduction band. In r²SCAN the lowest such way found has its top 1.67 eV over the start. That is only an upper bound, and has no rate, since the band lies well over its true edge at this k-point.", "hops": [{"hop": "the vacancy moves", "saddles_on_the_way": 2, "film's_change": {"furthest_move": "O by 3.29 Å", "move_over_0.5_Å": "1 O and 3 Zn", "bonds_broken": "2 Ga–O and 4 Zn–O", "bonds_made": "5 Zn–O"}, "saddle": {"its_unstable_mode_moves_most": "O", "moving_O's_metals": "Ga at 1.80 Å (3 O), Zn at 1.89 Å (4 O)", "atoms_within_3.5_Å_of_the_moving_O_xyz": "O 0.00 0.00 0.00; Ga -1.51 -0.87 -0.43; Zn 0.02 -0.40 1.85; O 1.89 0.44 2.06; O 2.62 0.49 -1.05; O -2.95 0.34 0.27; Ga 2.59 1.39 0.52; O -2.24 -0.68 -2.18; O -1.26 0.56 2.90; Zn 1.61 0.41 -2.76; Zn 0.93 -3.25 0.01; Zn -1.43 2.31 2.16", "imaginary_wavenumber_cm⁻¹": 57}, "end": {"trapped_electrons": {"of_the_highest_filled_level": "Zn with 3 O has 15% (and gains 0.51 e), Ga with 3 O has 12% (and gains 0.50 e), Zn with 3 O has 12% (and gains 0.27 e)", "closest_of_those_metals": "Zn–Ga at 2.49 Å, against 2.99 in the perfect film"}, "metals_about_the_emptied_site": "GaZn2"}, "end_over_the_start_eV": {"r²SCAN": 0.15, "HSE06": 0.19, "DD-PBE0": 0.18, "HISS": 0.16, "HSE06, relaxed": 0.18}, "barrier_eV": {"r²SCAN": 1.43, "HSE06": 1.48, "DD-PBE0": 1.48, "HISS": 1.44, "HSE06, relaxed": 1.49}, "barrier's_range_across_methods": {"eV": 0.05, "percent_of_their_mean": 4}, "zero-point_change_eV": 0.04, "rates": {"100 °C": {"prefactor_THz": 0.6, "log10_of_the_rate_per_second": {"r²SCAN": -7.6, "HSE06": -8.3, "DD-PBE0": -8.2, "HISS": -7.6, "HSE06, relaxed": -8.3}, "range_in_decades": 0.7}, "250 °C": {"prefactor_THz": 0.77, "log10_of_the_rate_per_second": {"r²SCAN": -1.9, "HSE06": -2.4, "DD-PBE0": -2.3, "HISS": -1.9, "HSE06, relaxed": -2.4}, "range_in_decades": 0.5}, "400 °C": {"prefactor_THz": 0.86, "log10_of_the_rate_per_second": {"r²SCAN": 1.2, "HSE06": 0.8, "DD-PBE0": 0.9, "HISS": 1.2, "HSE06, relaxed": 0.8}, "range_in_decades": 0.4}}}]}], "note_on_the_runs": "A run of rough relaxations has up to four, with the time of all and the steps of the longest.", "run_times": ["rough r²SCAN relaxations of a search, in our DFT code, 7 runs (161 atoms): 189 to 852 s each on 4 vCPUs (AMD EPYC, Intel Xeon).", "rough r²SCAN bands, with their saddles and descents, in our DFT code, 59 runs (161 atoms): 128 to 5,178 s each on 4 vCPUs (AMD EPYC, Intel Xeon).", "r²SCAN saddle search and single point, in our DFT code, 5 runs (161 atoms): 167 to 414 s each on 8 vCPUs (AMD EPYC, Intel Xeon).", "single points in HSE06, DD-PBE0, HISS, with the search for lower states, in our DFT code, 8 runs (161 atoms): 36 to 50 s each on one H100.", "HSE06 saddle search and single point, in our DFT code, 4 runs (161 atoms): 26 to 36 s each on one H100.", "r²SCAN relaxation and single point, in our DFT code, 4 runs (161 atoms): 137 to 144 s each on 8 vCPUs (AMD EPYC).", "HSE06 relaxation and single point, in our DFT code, 4 runs (161 atoms): 20 to 26 s each on one H100.", "the whole cell's rough r²SCAN force constants, by finite differences, in our DFT code, 6 runs (161 atoms): 155 to 193 s each on one H100.", "single points in r²SCAN, HSE06, DD-PBE0, HISS, with the search for lower states, in our DFT code, 3 runs (161 atoms): 40 to 44 s each on one H100."]}